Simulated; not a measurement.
{"formula": "Ba3MgPt2O9", "space_group": "P6_3/mmc", "property": "phonon spectrum", "method": {"name": "harmonic phonons by finite displacements in r²SCAN", "program": "The DFT code for the forces and phonopy 4.13 for the interpolation, with our own scripts for the force constants and sums", "known_error": "In our tests on crystals that r²SCAN makes magnetic metals, the highest optical frequency at Γ, without any longitudinal shift, was typically 4% from the measured one and at worst 19% (12 crystals), but it gave a stable ferromagnet (hcp Co) a large imaginary mode in two programs."}, "notes": ["The force constants are from frozen waves at 4 distinct wavevectors, on a superlattice that is at least 11 Å across. The softest waves were calculated again with more k-points.", "The electrons are smeared by 0.15 eV, which weakens any anomaly that comes from the Fermi surface.", "The sums over the modes are given whether or not the crystal survives to each temperature, and leave out anharmonicity, thermal expansion, the electrons' part and the spins' part.", "The k-points can move a metal's low modes far: in our tests a denser mesh raised one by half in one metal, and made a large imaginary one real in another.", "The spectrum is that of this magnetic state, and weak moments that the real metal lacks could hide an instability.", "An instability that the Fermi surface causes between the calculated wavevectors could be missed, as could a weak one to a uniform strain.", "The Debye temperature is that of a Debye spectrum with the same mean frequency, and can lie far from the usual one, which rests on the sound waves.", "The dispersion's lines are in the reciprocal axes of the conventional cell, and run from Γ up to the wave that doubles the primitive cell. A point with * is interpolated, which is least sure for the lowest branches, and can make a real mode imaginary.", "The values leave out spin–orbit coupling.", "The remaining notes are on the crystal's structure and ground state.", "Without a U, r²SCAN can turn an insulating oxide or halide with moments into a metal.", "r²SCAN can give a metal moments that are too large, or that the real one lacks, and can choose the wrong order."], "caution": "Some of these results are doubtful; see the notes after them.", "values": {"has_imaginary_modes": false, "highest_frequency_cm-1": 722, "optical_frequencies_at_gamma_cm-1": [49, 49, 52, 52, 68, 68, 73, 81, 85, 94, 95, 96, 102, 102, 111, 111, 114, 114, 115, 115, 116, 116, 118, 118, 120, 120, 158, 170, 170, 178, 188, 208, 208, 216, 217, 233, 233, 238, 238, 239, 239, 265, 265, 287, 292, 293, 300, 300, 302, 304, 304, 306, 306, 306, 308, 308, 316, 329, 350, 365, 365, 366, 366, 443, 443, 444, 444, 475, 479, 523, 523, 524, 524, 581, 582, 608, 608, 610, 610, 630, 633, 633, 636, 638, 638, 721, 721], "frequencies_at_zone_boundary_cm-1": {"A": [25, 25, 25, 25, 56, 56, 66, 66, 66, 66, 79, 79, 93, 93, 106, 106, 106, 106, 106, 106, 115, 115, 115, 115, 119, 119, 119, 119, 131, 131, 188, 188, 188, 188, 202, 202, 204, 204, 233, 233, 233, 233, 257, 257, 257, 257, 290, 290, 299, 299, 303, 303, 303, 303, 307, 307, 307, 307, 307, 307, 342, 342, 365, 365, 365, 365, 444, 444, 444, 444, 477, 477, 523, 523, 523, 523, 582, 582, 609, 609, 609, 609, 632, 632, 636, 636, 636, 636, 722, 722], "M": [58, 61, 70, 76, 78, 78, 79, 79, 80, 85, 88, 90, 90, 91, 92, 95, 101, 106, 108, 111, 111, 114, 116, 119, 125, 125, 133, 148, 158, 173, 184, 188, 207, 209, 214, 221, 223, 227, 233, 246, 254, 254, 255, 275, 275, 275, 279, 279, 280, 283, 284, 287, 302, 304, 312, 312, 313, 316, 337, 339, 344, 348, 354, 364, 393, 395, 443, 444, 451, 453, 470, 471, 516, 521, 538, 539, 560, 561, 578, 581, 590, 592, 630, 634, 638, 640, 642, 648, 713, 722], "L": [61, 61, 73, 73, 75, 75, 82, 82, 82, 82, 88, 88, 90, 90, 94, 94, 99, 99, 111, 111, 114, 114, 120, 120, 123, 123, 140, 140, 171, 171, 186, 186, 195, 195, 221, 221, 228, 228, 244, 244, 258, 258, 261, 261, 269, 269, 277, 277, 283, 283, 285, 285, 310, 310, 311, 311, 312, 312, 336, 336, 347, 347, 360, 360, 394, 394, 444, 444, 452, 452, 470, 470, 518, 518, 538, 538, 561, 561, 579, 579, 590, 590, 632, 632, 640, 640, 644, 644, 718, 718]}, "dispersion_cm-1": {"(ζ, 0, 0)": {"ζ = 0": [0, 0, 0, 49, 49, 52, 52, 68, 68, 73, 81, 85, 94, 95, 96, 102, 102, 111, 111, 113, 114, 115, 115, 116, 116, 118, 118, 120, 120, 158, 170, 170, 178, 188, 208, 208, 216, 217, 233, 233, 238, 238, 239, 239, 265, 265, 287, 292, 293, 300, 300, 301, 305, 305, 306, 306, 306, 308, 308, 316, 329, 350, 365, 365, 366, 366, 443, 443, 445, 445, 475, 479, 523, 523, 524, 524, 581, 582, 608, 608, 610, 610, 630, 633, 633, 636, 638, 638, 721, 721], "ζ = 1/4*": [33, 43, 60, 63, 67, 72, 74, 74, 80, 81, 86, 90, 93, 94, 97, 97, 100, 102, 105, 110, 113, 117, 119, 120, 120, 121, 122, 126, 142, 160, 186, 191, 192, 199, 201, 210, 215, 229, 230, 236, 238, 251, 251, 261, 266, 273, 282, 285, 288, 292, 296, 297, 300, 303, 306, 306, 310, 316, 327, 329, 336, 342, 359, 366, 379, 385, 443, 445, 446, 448, 473, 476, 519, 523, 528, 529, 573, 574, 591, 593, 598, 600, 631, 635, 637, 638, 641, 645, 717, 721], "ζ = 1/2": [58, 61, 70, 76, 78, 78, 79, 79, 80, 85, 88, 90, 90, 91, 92, 95, 101, 106, 108, 111, 111, 114, 116, 119, 125, 125, 133, 148, 158, 173, 184, 188, 207, 209, 214, 221, 223, 227, 233, 246, 254, 254, 255, 275, 275, 275, 279, 279, 280, 283, 284, 287, 302, 304, 312, 312, 313, 316, 337, 339, 344, 348, 354, 364, 393, 395, 443, 444, 451, 453, 470, 471, 516, 521, 538, 539, 560, 561, 578, 581, 590, 592, 630, 634, 638, 640, 642, 648, 713, 722]}, "(ζ, ζ, 0)": {"ζ = 0": [0, 0, 0, 49, 49, 52, 52, 68, 68, 73, 81, 85, 94, 95, 96, 102, 102, 111, 111, 113, 114, 115, 115, 116, 116, 118, 118, 120, 120, 158, 170, 170, 178, 188, 208, 208, 216, 217, 233, 233, 238, 238, 239, 239, 265, 265, 287, 292, 293, 300, 300, 301, 305, 305, 306, 306, 306, 308, 308, 316, 329, 350, 365, 365, 366, 366, 443, 443, 445, 445, 475, 479, 523, 523, 524, 524, 581, 582, 608, 608, 610, 610, 630, 633, 633, 636, 638, 638, 721, 721], "ζ = 1/3*": [62, 62, 73, 77, 77, 81, 82, 82, 85, 85, 87, 89, 89, 93, 95, 95, 103, 103, 110, 110, 110, 123, 123, 125, 127, 127, 128, 141, 174, 174, 184, 184, 204, 220, 220, 220, 222, 222, 242, 244, 250, 250, 250, 275, 277, 277, 282, 282, 290, 290, 293, 295, 295, 295, 301, 314, 315, 315, 335, 335, 346, 346, 369, 369, 390, 392, 444, 444, 453, 453, 469, 469, 519, 522, 539, 539, 557, 557, 581, 581, 584, 584, 632, 639, 639, 641, 642, 642, 713, 721], "ζ = 1/2": [58, 61, 70, 76, 78, 78, 79, 79, 80, 85, 88, 90, 90, 91, 92, 95, 101, 106, 108, 111, 111, 114, 116, 119, 125, 125, 133, 148, 158, 173, 184, 188, 207, 209, 214, 221, 223, 227, 233, 246, 254, 254, 255, 275, 275, 275, 279, 279, 280, 283, 284, 287, 302, 304, 312, 312, 313, 316, 337, 339, 344, 348, 354, 364, 393, 395, 443, 444, 451, 453, 470, 471, 516, 521, 538, 539, 560, 561, 578, 581, 590, 592, 630, 634, 638, 640, 642, 648, 713, 722]}, "(0, 0, ζ)": {"ζ = 0": [0, 0, 0, 49, 49, 52, 52, 68, 68, 73, 81, 85, 94, 95, 96, 102, 102, 111, 111, 113, 114, 115, 115, 116, 116, 118, 118, 120, 120, 158, 170, 170, 178, 188, 208, 208, 216, 217, 233, 233, 238, 238, 239, 239, 265, 265, 287, 292, 293, 300, 300, 301, 305, 305, 306, 306, 306, 308, 308, 316, 329, 350, 365, 365, 366, 366, 443, 443, 445, 445, 475, 479, 523, 523, 524, 524, 581, 582, 608, 608, 610, 610, 630, 633, 633, 636, 638, 638, 721, 721], "ζ = 1/4*": [12, 12, 30, 38, 38, 60, 60, 68, 68, 73, 76, 83, 93, 94, 100, 103, 103, 110, 110, 111, 115, 115, 117, 117, 117, 117, 118, 120, 120, 147, 175, 175, 188, 193, 201, 201, 212, 214, 233, 233, 234, 234, 248, 248, 263, 263, 288, 292, 294, 301, 301, 303, 304, 304, 304, 307, 307, 308, 308, 312, 334, 347, 365, 365, 366, 366, 443, 443, 444, 444, 476, 478, 523, 523, 524, 524, 581, 582, 608, 608, 610, 610, 630, 634, 634, 635, 637, 637, 721, 721], "ζ = 1/2": [25, 25, 25, 25, 56, 56, 66, 66, 66, 66, 79, 79, 93, 93, 106, 106, 106, 106, 106, 106, 115, 115, 115, 115, 119, 119, 119, 119, 131, 131, 188, 188, 188, 188, 202, 202, 204, 204, 233, 233, 233, 233, 257, 257, 257, 257, 290, 290, 299, 299, 303, 303, 303, 303, 307, 307, 307, 307, 307, 307, 342, 342, 365, 365, 365, 365, 444, 444, 444, 444, 477, 477, 523, 523, 523, 523, 582, 582, 609, 609, 609, 609, 632, 632, 636, 636, 636, 636, 722, 722]}}, "density_of_states": {"bin_width_cm-1": 40, "percent_of_modes": [1, 8, 17, 6, 5, 7, 8, 13, 5, 4, 0, 7, 1, 4, 6, 5, 2, 1, 1]}, "mean_frequency_cm-1": 296, "mean_frequency_by_element_cm-1": {"Ba": 94, "Mg": 298, "Pt": 193, "O": 387}, "debye_temperature_of_the_mean_frequency_K": 568, "widest_gap_cm-1": 65, "branch_groups": [{"branches": 66, "range_cm-1": [0, 395], "kinetic_energy_percent": {"O": 48, "Ba": 27, "Pt": 16}}, {"branches": 4, "range_cm-1": [443, 454], "kinetic_energy_percent": {"O": 96}}, {"branches": 2, "range_cm-1": [468, 479], "kinetic_energy_percent": {"O": 87, "Pt": 12}}, {"branches": 4, "range_cm-1": [516, 539], "kinetic_energy_percent": {"O": 93}}, {"branches": 6, "range_cm-1": [557, 610], "kinetic_energy_percent": {"O": 95}}, {"branches": 6, "range_cm-1": [630, 648], "kinetic_energy_percent": {"O": 95}}, {"branches": 2, "range_cm-1": [713, 722], "kinetic_energy_percent": {"O": 96}}], "zero_point_energy_meV_per_atom": 55.1, "vibrational_free_energy_meV_per_atom": {"50 K": 55, "100 K": 52, "200 K": 39, "298 K": 18, "600 K": -86, "1000 K": -280}, "vibrational_entropy_J_per_K_mol_atoms": {"50 K": 2.5, "100 K": 7.6, "200 K": 17.1, "298 K": 24.6, "600 K": 40.2, "1000 K": 52.5}, "isochoric_heat_capacity_J_per_K_mol_atoms": {"50 K": 4.8, "100 K": 10.3, "200 K": 17.1, "298 K": 20.4, "600 K": 23.6, "1000 K": 24.4}, "isochoric_specific_heat_at_298_K_J_per_g_K": 0.315, "mean_on_site_force_constant_N_per_m": {"Ba": 78, "Mg": 131, "Pt": 683, "O": 169}, "rms_displacement_along_one_axis_at_298_K_Å": {"Ba": 0.088, "Mg": 0.075, "Pt": 0.063, "O": 0.095}, "rms_displacement_along_one_axis_at_0_K_Å": {"Ba": 0.038, "Mg": 0.05, "Pt": 0.027, "O": 0.06}, "rms_displacement_by_axis_at_298_K_Å": {"Ba": {"c": 0.095, "perpendicular to c": 0.084}, "Mg": {"c": 0.075, "perpendicular to c": 0.075}, "Pt": {"c": 0.064, "perpendicular to c": 0.062}, "O": {"c": 0.097, "perpendicular to c": 0.093}}}, "structure": {"cell": {"a": 5.774, "c": 14.391}, "sites": [["Ba", "2b", 0, 0, 0.25], ["Ba", "4f", "1/3", "2/3", 0.085], ["Mg", "2a", 0, 0, 0], ["Pt", "4f", "1/3", "2/3", 0.6549], ["O", "6h", 0.516, 0.032, 0.25], ["O", "12k", 0.1699, 0.3398, 0.5809]], "relaxed_in": "r²SCAN", "starting_structure": "a guess, made by putting other elements into another crystal's structure, and relaxing or resizing it with learned potentials"}, "ground_state": {"method": "r²SCAN", "program": "dft", "energy_above_hull_meV_per_atom": 0, "magnetic_order": "ferromagnetic"}, "notes_on_the_results": {"notes": ["The zone's boundary is listed only where a wave doubles the cell. The softest mode there has 43% of its kinetic energy on Ba, 38% on Pt and 16% on O, and moves the atoms mostly perpendicular to c.", "It's calculated as a metal, without LO–TO splitting, so if the real crystal has a gap, the top of each band of modes may be too low.", "The forces are those of its calculated ferromagnetic order at 0 K.", "The remaining notes are on the crystal's structure and ground state.", "The Pt ions lie on a symmetry axis and, by a rough count from the net moment, may have their d level partly filled. Uniform strains that split it led to no clearly lower state, but no run started from a Jahn–Teller distortion that alternates from ion to ion. So r²SCAN could have missed a gap that needs such a distortion, or an order of the orbitals or charges.", "The ground state's Fermi level lies about 0.4 eV below a gap of about 1.9 eV, with 4 holes between them for every 30 atoms.", "The moments vanish in a run with spin–orbit coupling, so the magnetic order that is given may exist only without it."]}, "run_times": {"this_property": ["r²SCAN single point, 39 runs (spin-polarised): from 46 s (30 atoms, 400 k-points) to 23 min (60 atoms, 200 k-points) on 16 vCPUs, summing to 6.8 h.", "r²SCAN single point, 18 runs (60 atoms, spin-polarised): from 4.1 min (200 k-points) to 15 min (432 k-points) on 32 vCPUs, summing to 3.1 h.", "phonopy, phonon spectrum and thermal properties from given force constants (30 atoms): 3 s on 4 vCPUs (Intel Xeon).", "phonopy, phonon density of states from given force constants (30 atoms): 2 s on 4 vCPUs (Intel Xeon).", "phonopy, phonon dispersion from given force constants (30 atoms): 2 s on 4 vCPUs (Intel Xeon).", "Together these used 210 vCPU-hours."]}}